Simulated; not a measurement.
{"formula": "Ba3MgIrO6", "space_group": "R-3c", "property": "phonon spectrum", "method": {"name": "harmonic phonons by finite displacements in r²SCAN", "program": "The DFT code for the forces and phonopy 4.13 for the interpolation, with our own scripts for the force constants and sums", "known_error": "In our tests of r²SCAN on magnetic insulators, mostly with a U, the highest optical frequency at Γ, without any longitudinal shift, was typically 1% from the measured one and at worst 35% (17 crystals), and the entropy, which lacks the spins' part, up to 22% too low (4)."}, "notes": ["The force constants are from frozen waves at 6 distinct wavevectors, on a superlattice that is at least 13 Å across.", "Its magnetic state has less symmetry than its space group, as has any distortion that comes with it, which can split modes, and where it makes two kinds of one named point, the softer is listed.", "The sums over the modes are given whether or not the crystal survives to each temperature, and leave out anharmonicity, thermal expansion and the spins' part.", "An instability between the calculated wavevectors could be missed, as could a weak one to a uniform strain.", "The Debye temperature is that of a Debye spectrum with the same mean frequency, and can lie far from the usual one, which rests on the sound waves.", "The dispersion's lines are in the reciprocal axes of the conventional cell, and run from Γ up to the wave that doubles the primitive cell. A point with * is interpolated, which is least sure for the lowest branches, and can make a real mode imaginary. The moments make some equivalent directions unlike. Each line is only one of those, and its indices don't say which. Without the LO–TO splitting, its longitudinal modes may be too low at ζ = 0, and any interpolated point is less sure.", "Wavevectors q are in the reciprocal axes of the conventional cell.", "The values leave out spin–orbit coupling.", "The remaining notes are on the crystal's structure and ground state.", "The ground state's two gaps alone don't show whether spin–orbit coupling has inverted the bands.", "The magnetic orders were compared without spin–orbit coupling, which is strong on Ir, and can change which is lowest.", "r²SCAN can choose the wrong magnetic order, or give one to a crystal that really has none."], "caution": "Some of these results are doubtful; see the notes after them.", "structure": {"cell": {"a": 10.167, "c": 11.336}, "sites": [["Ba", "18e", 0.3632, 0, 0.25], ["Mg", "6a", 0, 0, 0.25], ["Ir", "6b", 0, 0, 0], ["O", "36f", 0.0172, 0.1615, 0.3845]], "relaxed_in": "r²SCAN", "starting_structure": "a guess, made by putting other elements into another crystal's structure, and relaxing or resizing it with learned potentials"}, "values": {"has_imaginary_modes": false, "highest_frequency_cm-1": 624, "optical_frequencies_at_gamma_cm-1": [86, 88, 90, 90, 91, 92, 93, 106, 107, 113, 115, 116, 120, 127, 133, 137, 140, 140, 150, 151, 168, 179, 194, 199, 200, 209, 210, 229, 238, 254, 257, 264, 267, 289, 299, 299, 302, 323, 324, 341, 354, 357, 358, 359, 370, 373, 378, 385, 405, 417, 463, 468, 475, 494, 512, 517, 521, 531, 536, 536, 550, 565, 624], "frequencies_at_zone_boundary_cm-1": {"q = (1/2, 0, 1/2)": [57, 58, 66, 68, 86, 87, 92, 93, 99, 101, 102, 104, 112, 112, 113, 115, 125, 126, 135, 138, 150, 151, 153, 154, 186, 192, 195, 196, 200, 204, 232, 233, 255, 258, 267, 269, 296, 298, 313, 316, 327, 330, 339, 343, 355, 361, 363, 369, 379, 379, 383, 387, 444, 445, 482, 489, 496, 502, 514, 518, 538, 539, 542, 550, 586, 603], "q = (0, 1/2, 1)": [62, 67, 74, 77, 78, 84, 87, 89, 91, 99, 103, 104, 110, 112, 117, 126, 128, 132, 138, 139, 142, 143, 158, 164, 166, 180, 185, 199, 208, 227, 229, 238, 257, 262, 266, 274, 279, 292, 302, 312, 316, 330, 330, 349, 354, 361, 367, 373, 380, 386, 388, 413, 418, 449, 475, 482, 498, 502, 515, 527, 529, 547, 560, 565, 574, 592], "q = (0, 0, 3/2)": [80, 80, 82, 82, 84, 84, 97, 97, 100, 100, 105, 105, 111, 111, 118, 118, 130, 130, 137, 137, 139, 139, 147, 147, 180, 180, 190, 190, 203, 203, 230, 230, 253, 253, 278, 278, 303, 303, 310, 310, 323, 323, 331, 331, 353, 353, 373, 373, 383, 383, 388, 388, 444, 444, 489, 489, 509, 509, 524, 524, 547, 547, 557, 557, 570, 570]}, "dispersion_cm-1": {"(ζ, 0, 0)": {"ζ = 0": [0, 0, 0, 86, 87, 90, 90, 91, 92, 93, 106, 107, 113, 115, 116, 120, 127, 133, 137, 140, 140, 150, 151, 168, 179, 194, 199, 200, 209, 210, 229, 238, 254, 257, 264, 267, 289, 299, 299, 302, 323, 324, 341, 354, 357, 358, 359, 370, 373, 378, 385, 405, 417, 463, 468, 475, 494, 512, 517, 521, 531, 536, 537, 550, 565, 624], "ζ = 3/4*": [62, 65, 71, 72, 82, 86, 91, 94, 97, 99, 102, 106, 111, 119, 119, 120, 124, 128, 129, 142, 142, 150, 155, 165, 169, 177, 183, 197, 211, 224, 229, 238, 258, 263, 265, 278, 279, 285, 300, 313, 319, 326, 332, 347, 355, 364, 373, 374, 378, 382, 391, 412, 418, 449, 476, 478, 497, 504, 516, 528, 535, 544, 555, 565, 573, 594], "ζ = 3/2": [63, 63, 72, 78, 79, 82, 84, 85, 90, 100, 103, 107, 113, 114, 121, 125, 130, 131, 137, 137, 138, 140, 159, 159, 166, 175, 195, 200, 209, 224, 230, 235, 254, 265, 270, 273, 282, 292, 303, 305, 319, 340, 343, 347, 353, 360, 361, 371, 376, 379, 388, 408, 421, 451, 474, 491, 497, 501, 522, 528, 529, 545, 554, 558, 584, 590]}, "(ζ, ζ, 0)": {"ζ = 0": [0, 0, 0, 86, 87, 90, 90, 91, 92, 93, 106, 107, 113, 115, 116, 120, 127, 133, 137, 140, 140, 150, 151, 168, 179, 194, 199, 200, 209, 210, 229, 238, 254, 257, 264, 267, 289, 299, 299, 302, 323, 324, 341, 354, 357, 358, 359, 370, 373, 378, 385, 405, 417, 463, 468, 475, 494, 512, 517, 521, 531, 536, 537, 550, 565, 624], "ζ = 1/3*": [49, 57, 71, 80, 83, 87, 89, 93, 95, 99, 101, 104, 106, 111, 115, 122, 126, 130, 133, 140, 143, 154, 157, 164, 170, 184, 188, 199, 208, 224, 230, 238, 256, 262, 267, 272, 280, 293, 302, 309, 318, 331, 332, 347, 355, 360, 368, 372, 378, 382, 387, 411, 418, 453, 474, 481, 494, 505, 517, 522, 531, 543, 554, 560, 570, 606], "ζ = 1/2": [62, 67, 74, 77, 78, 84, 87, 89, 91, 99, 103, 104, 110, 112, 117, 126, 128, 132, 138, 139, 142, 143, 158, 164, 166, 180, 185, 199, 208, 227, 229, 238, 257, 262, 266, 274, 279, 292, 302, 312, 316, 330, 330, 349, 354, 361, 367, 373, 380, 386, 388, 413, 418, 449, 475, 482, 498, 502, 515, 527, 529, 547, 560, 565, 574, 592]}, "(0, 0, ζ)": {"ζ = 0": [0, 0, 0, 86, 87, 90, 90, 91, 92, 93, 106, 107, 113, 115, 116, 120, 127, 133, 137, 140, 140, 150, 151, 168, 179, 194, 199, 200, 209, 210, 229, 238, 254, 257, 264, 267, 289, 299, 299, 302, 323, 324, 341, 354, 357, 358, 359, 370, 373, 378, 385, 405, 417, 463, 468, 475, 494, 512, 517, 521, 531, 536, 537, 550, 565, 624], "ζ = 3/4*": [47, 47, 78, 79, 81, 88, 90, 93, 99, 100, 102, 104, 112, 115, 116, 120, 126, 128, 139, 140, 147, 150, 151, 156, 170, 180, 185, 203, 212, 216, 230, 235, 257, 259, 260, 278, 283, 290, 303, 307, 324, 331, 340, 353, 357, 363, 367, 371, 379, 385, 389, 394, 434, 446, 478, 482, 497, 500, 515, 521, 539, 541, 556, 568, 572, 595], "ζ = 3/2": [80, 80, 82, 82, 84, 84, 97, 97, 100, 100, 105, 105, 111, 111, 118, 118, 130, 130, 137, 137, 139, 139, 147, 147, 180, 180, 190, 190, 203, 203, 230, 230, 253, 253, 278, 278, 303, 303, 310, 310, 323, 323, 331, 331, 353, 353, 373, 373, 383, 383, 388, 388, 444, 444, 489, 489, 509, 509, 524, 524, 547, 547, 557, 557, 570, 570]}}, "density_of_states": {"bin_width_cm-1": 40, "percent_of_modes": [1, 5, 17, 13, 7, 6, 6, 6, 8, 9, 2, 3, 6, 7, 3, 1]}, "mean_frequency_cm-1": 274, "mean_frequency_by_element_cm-1": {"Ba": 109, "Mg": 276, "Ir": 184, "O": 371}, "debye_temperature_of_the_mean_frequency_K": 525, "widest_gap_cm-1": 14, "branch_groups": [{"branches": 32, "range_cm-1": [0, 239], "kinetic_energy_percent": {"Ba": 56, "O": 22, "Ir": 15}}, {"branches": 34, "range_cm-1": [253, 624], "kinetic_energy_percent": {"O": 86, "Mg": 10}}], "zero_point_energy_meV_per_atom": 50.9, "vibrational_free_energy_meV_per_atom": {"50 K": 51, "100 K": 48, "200 K": 35, "298 K": 13, "600 K": -93, "1000 K": -291}, "vibrational_entropy_J_per_K_mol_atoms": {"50 K": 2.2, "100 K": 7.5, "200 K": 17.4, "298 K": 25.2, "600 K": 41.0, "1000 K": 53.4}, "isochoric_heat_capacity_J_per_K_mol_atoms": {"50 K": 4.8, "100 K": 10.7, "200 K": 17.8, "298 K": 21.0, "600 K": 23.8, "1000 K": 24.5}, "isochoric_specific_heat_at_298_K_J_per_g_K": 0.319, "mean_on_site_force_constant_N_per_m": {"Ba": 108, "Mg": 118, "Ir": 583, "O": 146}, "rms_displacement_along_one_axis_at_298_K_Å": {"Ba": 0.08, "Mg": 0.083, "Ir": 0.06, "O": 0.088}, "rms_displacement_along_one_axis_at_0_K_Å": {"Ba": 0.035, "Mg": 0.053, "Ir": 0.027, "O": 0.059}, "rms_displacement_by_axis_at_298_K_Å": {"Ba": {"c": 0.081, "perpendicular to c": 0.08}, "Mg": {"c": 0.076, "perpendicular to c": 0.087}, "Ir": {"c": 0.056, "perpendicular to c": 0.061}, "O": {"c": 0.086, "perpendicular to c": 0.089}}}, "ground_state": {"method": "r²SCAN", "program": "dft", "energy_above_hull_meV_per_atom": 0, "magnetic_order": "ferromagnetic"}, "notes_on_the_results": {"notes": ["With so small a gap the electrons are smeared by 0.15 eV, as a metal's are, which can put some of them across it.", "The band gap in r²SCAN is too small for Born charges, so the LO–TO splitting is left out near Γ, and the top of each band of modes may be too low. So may the highest frequency, and any gap between the bands may be too wide or not be real.", "The zone's boundary is listed only where a wave doubles the cell. The softest mode there has 66% of its kinetic energy on Ba, 21% on Ir and 11% on O, and moves the atoms mostly perpendicular to c. Ba moves furthest.", "The forces are those of its calculated ferromagnetic order at 0 K.", "The remaining notes are on the crystal's structure and ground state.", "A distortion to a lower symmetry strains the crystal by up to 0.9% and shifts atoms by up to 0.05 Å, which is averaged out in the structure that is given.", "Without a U, the gap in r²SCAN of a compound with moments on an open d shell can be several times too narrow."]}, "run_times": {"this_property": ["r²SCAN single point, 161 runs (spin-polarised): from 31 s (22 atoms, 128 k-points) to 2.7 min (44 atoms, 4×4×4 k-mesh) on 16 vCPUs (AMD EPYC), summing to 4.5 h.", "phonopy, phonon spectrum and thermal properties from given force constants (22 atoms): 3 s on 4 vCPUs (AMD EPYC).", "phonopy, phonon density of states from given force constants (22 atoms): 2 s on 4 vCPUs (AMD EPYC).", "phonopy, phonon dispersion from given force constants (22 atoms): 2 s on 4 vCPUs (AMD EPYC).", "Together these used 72 vCPU-hours."]}}